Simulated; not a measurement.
{"material": "Pna2₁ BiInO₃(100) on Cmce KO(110)", "family": "junctions of semiconductors and insulators", "design": {"substrate": "KO", "film": "BiInO3", "fit": 1}, "method": "One abrupt interface between two stoichiometric slabs in vacuum, at 0 K, with the film strained to the substrate. Indices are on the axes of each space group's standard setting. Each crystal was relaxed beforehand in r²SCAN+rVV10 in VASP. The learned potential PET-MAD ranked its faces and endings, and with D3 chose the arrangement, and but for magnetic metals and some other magnets set the film's thinning and inner displacements and each slab's far face, which DFT holds as they are. r²SCAN+rVV10 in our DFT code (PAW, 480 eV, dipole correction) relaxed up to 6 Å on each side of the interface, and the same atoms of each slab alone, for up to three pairs of endings. The values are those of the pair with the highest work of separation less the cost of its two cuts, which is the potential's less what the bare slabs gain in DFT. Band edges are those of the unstrained bulk crystals in HSE06, plus any spin–orbit shift, lined up by the atoms' potentials in each slab's middle, and followed to the interface along any field there. The spin–orbit shifts of BiInO₃ are HSE06's own, on that build. They're how far the whole zone's edges move, against the mean potential, when the coupling is turned on.", "check_against_measurements": {"summary": "The valence offsets were compared with published measurements on 103 pairs, whatever face was measured, and the conduction offsets on 40, many of them derived from measured gaps. They were 0.91 and 0.93 eV off (root mean square). Half of the valence offsets were within 0.38 eV, but 19 missed by over 1 eV, and the worst by 3.9 eV. Sorted afterwards, those with a face that is said to be made neutral by a partly filled plane, or with a warning of a field, did no better than predicting no change, and those with a gap of over 6 eV were about 1.2 eV off. The work and the dipole are unchecked. About a fifth of the library was added after this comparison: most of its magnets, ordered alloys and semimetals, every crystal of over 24 atoms, and those with Pr, Nd or a noble gas.", "properties": {"valence offset": {"bar": "missed, with a mean error in a change of 0.92 eV, against a bar of 0.35 and 1.76 for predicting no change", "least_change_taken_as_resolved": "0.95 eV"}, "conduction offset": {"bar": "missed, with a mean error in a change of 0.70 eV, against a bar of 0.35 and 1.42 for predicting no change", "least_change_taken_as_resolved": "0.95 eV"}}}, "warnings": ["Nothing tests how far the two crystals would react in time, or whether this interface could be grown. Other faces, endings or oxygen contents can give very different values."], "caution": "Some of these results are doubtful; see the notes after them.", "substrate": {"formula": "KO", "space_group": "Cmce", "lattice_lengths_A": [6.664, 6.911, 6.423], "face": "(110)", "cells_in_the_ending": 1, "outer_planes_before_relaxing": "KO, KO at 0.9 Å, KO at 2.4 Å", "on_the_relaxed_bare_face": "each element's outermost atom lies at a depth of 0.0 Å for K and 0.2 Å for O", "hse06_gap_eV": 4.22, "r2scan_rvv10_gap_without_spin_orbit_coupling_eV": 2.93, "spin_orbit_coupling_included": false, "bare_ionisation_energy_eV": 3.61, "bare_electron_affinity_eV": -0.61}, "film": {"formula": "BiInO3", "space_group": "Pna2_1", "lattice_lengths_A": [5.972, 5.618, 8.322], "face": "(100)", "cells_in_the_ending": 1, "outer_planes_before_relaxing": "O₂, BiO at 0.9 Å, In₂O at 1.3 Å, Bi at 1.6 Å", "on_the_relaxed_bare_face": "each element's outermost atom lies at a depth of 0.0 Å for O, 0.4 Å for Bi and 1.1 Å for In", "note": "The lattice lengths are the unstrained crystal's, and the bare levels the strained film's.", "hse06_gap_eV": 3.68, "r2scan_rvv10_gap_without_spin_orbit_coupling_eV": 3.42, "spin_orbit_coupling_included": true, "bare_ionisation_energy_eV": 6.82, "bare_electron_affinity_eV": 3.14}, "fit": "2 cells of BiInO₃(100) on 3 of KO(110), with [001] along [1-1-2], in 92.5 Å² and 236 atoms; the film is strained by +3.7% and −4.6% in the plane and +0.4% along its normal", "values": {"valence_offset_eV": -0.83, "conduction_offset_eV": -1.37, "work_of_separation_J_per_m2": 0.77, "shortest_distance_across_A": 2.13, "interface_dipole_eV": 2.38, "alignment": "staggered (type II), with the lower conduction edge in BiInO₃ and the higher valence edge in KO"}, "standard_errors": {}, "definitions": {"valence_offset_eV": "The film's valence edge less the substrate's.", "conduction_offset_eV": "The film's conduction edge less the substrate's.", "work_of_separation_J_per_m2": "The energy to part the interface into two relaxed slabs, with the film still strained.", "shortest_distance_across_A": "The shortest distance between an atom of the substrate and one of the film.", "interface_dipole_eV": "How far joining raises the film's levels against the substrate's, from where a common vacuum level puts them."}, "search": ["the learned potential PET-MAD, with D3's dispersion, relaxed 32 placings, and has a work of separation of 0.83 J/m² for this one", "KO ends, before relaxing and in one cell of its face, in KO, KO at 0.9 Å, KO at 2.4 Å", "BiInO₃ ends, before relaxing and in one cell of its face, in O₂, BiO at 0.9 Å, In₂O at 1.3 Å, Bi at 1.6 Å"], "other_endings": [], "bonding": "shortest distance across 2.13 Å (In–O, the film's atom first); contacts within 1.17 times their covalent radii and 0.7 Å of both atoms' shortest: In–O 1.1 per nm² at 2.13 Å, Bi–O 1.1 per nm² at 2.20 Å, O–K 8.6 per nm² at 2.55–3.09 Å, Bi–K 1.1 per nm² at 3.40 Å, In–K 1.1 per nm² at 3.50 Å", "structure": {"cell_A": [[4.8, 6.424, 0.0], [-9.6, 6.424, 0.0], [0.0, 0.0, 53.76]], "symbols": "K O O K K O O K K O O K K O O K K O O K K O O K K O O K K O O K K O O K K O O K K O O K K O O K K O O K K O O K K O O K K O O K K O O K K O O K K O O K K O O K K O O K K O O K K O O K K O O K O O Bi O In In O Bi O O O O Bi O In In O Bi O O O O Bi O In In O Bi O O O O Bi O In In O Bi O O O O Bi O In In O Bi O O O O Bi O In In O Bi O O O O Bi O In In O Bi O O O O Bi O In In O Bi O O O O Bi O In In O Bi O O O O Bi O In In O Bi O O O O Bi O In In O Bi O O O O Bi O In In O Bi O O O O Bi O In In O Bi O O O O Bi O In In O Bi O O", "substrate_atoms": 96, "positions_from_the_learned_potential_A": [[-5.9, 5.01, 7.12], [-8.29, 5.95, 7.28], [-2.58, 6.86, 8.06], [-0.09, 8.03, 7.97], [-3.37, 11.25, 9.59], [-0.95, 10.07, 9.47], [-0.09, 9.18, 10.34], [-2.46, 8.04, 10.41], [-5.69, 4.82, 11.92], [-8.08, 5.98, 11.93], [-2.4, 6.87, 12.79], [-4.79, 8.03, 12.8], [-3.2, 11.24, 14.32], [-0.79, 10.08, 14.33], [-4.71, 9.19, 15.18], [-2.3, 8.03, 15.19], [-5.51, 4.82, 16.72], [-7.9, 5.98, 16.73], [-2.22, 6.87, 17.58], [-4.61, 8.03, 17.59], [-3.03, 11.24, 19.12], [-5.42, 3.66, 19.13], [-4.55, 9.21, 19.99], [-2.13, 8.03, 19.95], [-5.37, 4.78, 21.53], [-7.71, 5.99, 21.58], [-2.06, 6.85, 22.29], [-4.43, 7.95, 22.29], [-7.49, 5.3, 24.21], [-5.22, 3.74, 23.92], [-3.59, 9.88, 25.59], [-2.12, 8.2, 24.49], [3.7, 5.01, 7.12], [1.31, 5.95, 7.28], [-7.38, 6.86, 8.06], [-4.89, 8.03, 7.97], [1.43, 4.82, 9.59], [-5.75, 10.07, 9.47], [-4.89, 9.18, 10.34], [-7.26, 8.04, 10.41], [-5.69, 11.24, 11.92], [1.52, 5.98, 11.93], [-7.2, 6.87, 12.79], [0.01, 1.61, 12.8], [1.6, 4.82, 14.32], [-5.59, 10.08, 14.33], [0.09, 2.77, 15.18], [-7.1, 8.03, 15.19], [-5.51, 11.24, 16.72], [1.7, 5.98, 16.73], [-7.02, 6.87, 17.58], [0.19, 1.61, 17.59], [1.77, 4.82, 19.12], [-5.42, 10.08, 19.13], [0.27, 2.75, 19.93], [-6.93, 8.04, 19.94], [-5.33, 11.19, 21.74], [1.88, 5.91, 21.65], [-6.77, 6.94, 22.27], [0.4, 1.6, 22.31], [1.37, 5.07, 24.51], [-4.28, 9.62, 24.3], [0.37, 2.76, 24.51], [-6.61, 8.51, 24.86], [-1.1, 5.01, 7.12], [-3.49, 5.95, 7.28], [2.22, 6.86, 8.06], [-0.09, 1.61, 7.97], [-3.37, 4.82, 9.59], [-0.95, 3.65, 9.47], [-0.09, 2.76, 10.34], [2.34, 8.04, 10.41], [-0.89, 4.82, 11.92], [-3.28, 5.98, 11.93], [2.4, 6.87, 12.79], [0.01, 8.03, 12.8], [-3.2, 4.82, 14.32], [-0.79, 3.66, 14.33], [0.09, 9.19, 15.18], [-2.3, 1.61, 15.19], [-0.71, 4.82, 16.72], [-3.1, 5.98, 16.73], [2.58, 6.87, 17.58], [0.19, 8.03, 17.59], [-3.03, 4.82, 19.12], [-0.62, 3.66, 19.13], [0.26, 9.18, 19.96], [-2.1, 1.58, 20.07], [-0.53, 4.82, 21.46], [-2.94, 5.95, 21.48], [2.71, 6.81, 22.54], [0.36, 7.97, 22.3], [-2.79, 4.94, 24.09], [-0.53, 3.6, 23.68], [0.37, 9.11, 24.62], [-1.97, 1.84, 24.73], [-0.7, 2.0, 46.64], [2.02, 5.51, 46.4], [1.52, 3.4, 46.06], [-3.89, 11.69, 46.04], [-2.06, 3.13, 45.53], [-4.33, 9.73, 45.44], [-0.26, 4.42, 45.36], [4.06, 6.62, 45.49], [-8.27, 7.74, 44.7], [-6.34, 10.08, 44.52], [-1.49, 2.12, 43.74], [1.2, 6.08, 43.48], [-0.75, 4.9, 42.9], [-5.04, 12.35, 42.93], [0.36, 1.55, 42.67], [2.77, 4.81, 42.68], [0.98, 3.55, 42.33], [-3.12, 11.34, 42.24], [-7.51, 7.15, 41.62], [-5.73, 9.76, 41.4], [-0.93, 1.73, 40.87], [2.07, 5.49, 40.63], [1.68, 3.35, 39.97], [-3.82, 11.59, 39.94], [-2.05, 3.22, 39.64], [-4.45, 9.62, 39.63], [-0.27, 4.36, 39.37], [4.1, 6.56, 39.32], [-8.39, 7.63, 38.64], [-6.27, 10.11, 38.4], [-1.48, 2.08, 37.87], [1.21, 6.03, 37.63], [-0.7, 4.95, 36.95], [-5.07, 12.39, 36.91], [0.35, 1.59, 36.64], [2.75, 4.83, 36.63], [0.98, 3.56, 36.33], [-3.12, 11.37, 36.31], [-7.53, 7.1, 35.64], [-5.73, 9.76, 35.41], [-0.93, 1.73, 34.87], [2.07, 5.49, 34.63], [1.68, 3.35, 33.97], [-3.82, 11.59, 33.94], [-2.05, 3.22, 33.64], [-4.45, 9.62, 33.63], [-0.27, 4.36, 33.37], [4.1, 6.56, 33.32], [-8.39, 7.63, 32.64], [-6.27, 10.11, 32.4], [-1.48, 2.08, 31.87], [1.26, 6.11, 31.64], [-0.76, 4.95, 31.04], [-5.06, 12.39, 30.91], [0.4, 1.57, 30.6], [2.76, 4.8, 30.65], [0.93, 3.59, 30.36], [-3.15, 11.29, 30.34], [-7.44, 7.08, 29.74], [-5.79, 9.71, 29.41], [-0.66, 1.68, 28.64], [2.08, 5.54, 28.69], [1.79, 3.46, 27.95], [-3.94, 11.57, 28.13], [-1.79, 3.36, 27.85], [-4.56, 9.61, 27.49], [-0.08, 4.45, 27.25], [4.42, 6.48, 27.15], [-8.04, 7.09, 26.46], [-6.33, 10.54, 26.56], [-5.5, 5.22, 46.64], [-2.78, 8.72, 46.4], [-3.28, 6.62, 46.06], [0.91, 8.48, 46.04], [-6.86, 6.34, 45.53], [0.47, 6.52, 45.44], [-5.06, 7.63, 45.36], [-0.74, 9.83, 45.49], [-3.46, 4.53, 44.7], [-1.54, 6.86, 44.52], [-6.29, 5.33, 43.74], [-3.6, 9.29, 43.48], [-5.55, 8.11, 42.9], [-0.24, 9.14, 42.93], [-4.44, 4.77, 42.67], [-2.03, 8.02, 42.68], [-3.82, 6.76, 42.33], [1.68, 8.13, 42.24], [-2.71, 3.93, 41.62], [-0.93, 6.55, 41.4], [-5.73, 4.94, 40.87], [-2.73, 8.7, 40.63], [-3.12, 6.56, 39.97], [0.98, 8.38, 39.94], [-6.85, 6.44, 39.64], [0.35, 6.41, 39.63], [-5.07, 7.57, 39.37], [-0.7, 9.77, 39.32], [-3.59, 4.42, 38.64], [-1.47, 6.9, 38.4], [-6.28, 5.29, 37.87], [-3.59, 9.24, 37.63], [-5.5, 8.16, 36.95], [-0.27, 9.17, 36.91], [-4.45, 4.8, 36.64], [-2.05, 8.04, 36.63], [-3.82, 6.78, 36.33], [1.68, 8.16, 36.31], [-2.73, 3.89, 35.64], [-0.93, 6.55, 35.41], [-5.73, 4.94, 34.87], [-2.73, 8.7, 34.63], [-3.12, 6.56, 33.97], [0.98, 8.38, 33.94], [-6.85, 6.44, 33.64], [0.35, 6.41, 33.63], [-5.07, 7.57, 33.37], [-0.7, 9.77, 33.32], [-3.59, 4.42, 32.64], [-1.47, 6.9, 32.4], [-6.28, 5.29, 31.87], [-3.56, 9.26, 31.65], [-5.5, 8.13, 30.97], [-0.2, 9.11, 30.91], [-4.48, 4.78, 30.57], [-2.07, 8.07, 30.63], [-3.82, 6.75, 30.32], [1.69, 8.09, 30.42], [-2.63, 3.85, 29.73], [-0.91, 6.58, 29.53], [-5.68, 4.85, 28.78], [-2.88, 8.76, 28.67], [-3.03, 6.72, 27.92], [1.34, 8.28, 27.45], [-6.67, 6.44, 27.87], [0.31, 6.45, 27.82], [-5.0, 7.52, 27.1], [-0.16, 9.66, 26.73], [-3.14, 4.4, 26.63], [-1.24, 7.3, 26.68]], "relaxed_positions_A": [[-5.9, 5.01, 7.12], [-8.29, 5.95, 7.28], [-2.58, 6.86, 8.06], [-0.09, 8.03, 7.97], [-3.37, 11.25, 9.59], [-0.95, 10.07, 9.47], [-0.09, 9.18, 10.34], [-2.46, 8.04, 10.41], [-5.69, 4.82, 11.92], [-8.08, 5.98, 11.93], [-2.4, 6.87, 12.79], [-4.79, 8.03, 12.8], [-3.2, 11.24, 14.32], [-0.79, 10.08, 14.33], [-4.71, 9.19, 15.18], [-2.3, 8.03, 15.19], [-5.51, 4.82, 16.72], [-7.9, 5.98, 16.73], [-2.22, 6.87, 17.58], [-4.61, 8.03, 17.59], [-3.03, 11.24, 19.12], [-5.42, 3.66, 19.13], [-4.55, 9.21, 20.0], [-2.13, 8.03, 19.94], [-5.36, 4.8, 21.53], [-7.7, 6.01, 21.6], [-2.04, 6.84, 22.28], [-4.41, 7.97, 22.27], [-7.51, 5.32, 24.21], [-5.2, 3.77, 23.93], [-3.55, 9.86, 25.61], [-2.11, 8.2, 24.43], [3.7, 5.01, 7.12], [1.31, 5.95, 7.28], [-7.38, 6.86, 8.06], [-4.89, 8.03, 7.97], [1.43, 4.82, 9.59], [-5.75, 10.07, 9.47], [-4.89, 9.18, 10.34], [-7.26, 8.04, 10.41], [-5.69, 11.24, 11.92], [1.52, 5.98, 11.93], [-7.2, 6.87, 12.79], [0.01, 1.61, 12.8], [1.6, 4.82, 14.32], [-5.59, 10.08, 14.33], [0.09, 2.77, 15.18], [-7.1, 8.03, 15.19], [-5.51, 11.24, 16.72], [1.7, 5.98, 16.73], [-7.02, 6.87, 17.58], [0.19, 1.61, 17.59], [1.77, 4.82, 19.12], [-5.42, 10.08, 19.13], [0.27, 2.76, 19.94], [-6.94, 8.04, 19.95], [-5.31, 11.19, 21.72], [1.89, 5.89, 21.65], [-6.75, 6.95, 22.3], [0.4, 1.6, 22.32], [1.4, 5.04, 24.45], [-4.24, 9.61, 24.31], [0.36, 2.72, 24.57], [-6.59, 8.51, 24.8], [-1.1, 5.01, 7.12], [-3.49, 5.95, 7.28], [2.22, 6.86, 8.06], [-0.09, 1.61, 7.97], [-3.37, 4.82, 9.59], [-0.95, 3.65, 9.47], [-0.09, 2.76, 10.34], [2.34, 8.04, 10.41], [-0.89, 4.82, 11.92], [-3.28, 5.98, 11.93], [2.4, 6.87, 12.79], [0.01, 8.03, 12.8], [-3.2, 4.82, 14.32], [-0.79, 3.66, 14.33], [0.09, 9.19, 15.18], [-2.3, 1.61, 15.19], [-0.71, 4.82, 16.72], [-3.1, 5.98, 16.73], [2.58, 6.87, 17.58], [0.19, 8.03, 17.59], [-3.03, 4.82, 19.12], [-0.62, 3.66, 19.13], [0.26, 9.18, 19.96], [-2.09, 1.58, 20.06], [-0.53, 4.79, 21.48], [-2.94, 5.94, 21.49], [2.71, 6.79, 22.54], [0.36, 7.97, 22.28], [-2.76, 4.94, 24.08], [-0.51, 3.59, 23.71], [0.36, 9.12, 24.62], [-1.99, 1.84, 24.68], [-0.69, 2.02, 46.64], [2.03, 5.52, 46.4], [1.53, 3.42, 46.06], [-3.88, 11.7, 46.04], [-2.05, 3.14, 45.53], [-4.32, 9.74, 45.44], [-0.25, 4.43, 45.36], [4.07, 6.63, 45.49], [-8.26, 7.76, 44.7], [-6.33, 10.09, 44.52], [-1.48, 2.13, 43.74], [1.21, 6.09, 43.48], [-0.74, 4.91, 42.9], [-5.03, 12.36, 42.93], [0.37, 1.57, 42.67], [2.78, 4.82, 42.68], [0.98, 3.56, 42.34], [-3.11, 11.35, 42.24], [-7.51, 7.16, 41.62], [-5.72, 9.77, 41.41], [-0.92, 1.74, 40.87], [2.08, 5.5, 40.63], [1.68, 3.36, 39.97], [-3.81, 11.61, 39.94], [-2.04, 3.24, 39.64], [-4.44, 9.63, 39.63], [-0.26, 4.37, 39.37], [4.11, 6.57, 39.32], [-8.38, 7.65, 38.64], [-6.27, 10.12, 38.4], [-1.47, 2.09, 37.87], [1.22, 6.04, 37.63], [-0.69, 4.96, 36.95], [-5.06, 12.4, 36.91], [0.36, 1.6, 36.64], [2.76, 4.84, 36.63], [0.99, 3.58, 36.33], [-3.11, 11.39, 36.31], [-7.52, 7.11, 35.64], [-5.72, 9.77, 35.41], [-0.92, 1.74, 34.87], [2.08, 5.5, 34.63], [1.68, 3.36, 33.97], [-3.81, 11.61, 33.94], [-2.04, 3.24, 33.64], [-4.44, 9.63, 33.64], [-0.26, 4.37, 33.37], [4.11, 6.57, 33.32], [-8.38, 7.65, 32.64], [-6.27, 10.12, 32.4], [-1.47, 2.09, 31.87], [1.25, 6.11, 31.65], [-0.72, 4.96, 31.02], [-5.09, 12.43, 30.91], [0.41, 1.59, 30.6], [2.77, 4.81, 30.63], [0.94, 3.6, 30.38], [-3.11, 11.33, 30.31], [-7.45, 7.1, 29.74], [-5.77, 9.72, 29.4], [-0.66, 1.71, 28.63], [2.06, 5.54, 28.68], [1.78, 3.48, 27.9], [-3.94, 11.62, 28.11], [-1.82, 3.38, 27.82], [-4.56, 9.65, 27.48], [-0.1, 4.47, 27.25], [4.45, 6.56, 27.12], [-8.01, 7.16, 26.47], [-6.33, 10.54, 26.53], [-5.49, 5.23, 46.64], [-2.77, 8.73, 46.4], [-3.27, 6.63, 46.06], [0.92, 8.49, 46.04], [-6.85, 6.35, 45.53], [0.48, 6.53, 45.44], [-5.05, 7.64, 45.36], [-0.73, 9.84, 45.49], [-3.46, 4.54, 44.7], [-1.53, 6.88, 44.52], [-6.28, 5.34, 43.74], [-3.59, 9.3, 43.48], [-5.54, 8.12, 42.9], [-0.23, 9.15, 42.93], [-4.43, 4.78, 42.67], [-2.02, 8.03, 42.68], [-3.82, 6.77, 42.34], [1.69, 8.14, 42.24], [-2.71, 3.95, 41.62], [-0.92, 6.56, 41.41], [-5.72, 4.95, 40.87], [-2.72, 8.71, 40.63], [-3.12, 6.57, 39.97], [0.99, 8.39, 39.94], [-6.84, 6.45, 39.64], [0.36, 6.42, 39.63], [-5.06, 7.58, 39.37], [-0.69, 9.78, 39.32], [-3.58, 4.43, 38.64], [-1.47, 6.91, 38.4], [-6.27, 5.3, 37.87], [-3.58, 9.25, 37.63], [-5.49, 8.18, 36.95], [-0.26, 9.19, 36.91], [-4.44, 4.81, 36.64], [-2.04, 8.05, 36.63], [-3.81, 6.79, 36.33], [1.69, 8.17, 36.31], [-2.72, 3.9, 35.64], [-0.92, 6.56, 35.41], [-5.72, 4.95, 34.87], [-2.72, 8.71, 34.63], [-3.12, 6.57, 33.97], [0.99, 8.39, 33.94], [-6.84, 6.45, 33.64], [0.36, 6.42, 33.64], [-5.06, 7.58, 33.37], [-0.69, 9.78, 33.32], [-3.58, 4.43, 32.64], [-1.47, 6.91, 32.4], [-6.27, 5.3, 31.87], [-3.54, 9.25, 31.66], [-5.46, 8.15, 30.95], [-0.16, 9.12, 30.92], [-4.45, 4.79, 30.58], [-2.04, 8.08, 30.63], [-3.79, 6.76, 30.31], [1.71, 8.1, 30.41], [-2.64, 3.84, 29.72], [-0.87, 6.61, 29.53], [-5.8, 4.89, 28.91], [-2.88, 8.79, 28.69], [-3.02, 6.77, 27.9], [1.35, 8.29, 27.41], [-6.66, 6.46, 27.86], [0.31, 6.46, 27.8], [-4.99, 7.53, 27.12], [-0.17, 9.65, 26.7], [-3.17, 4.42, 26.63], [-1.22, 7.35, 26.67]], "largest_force_eV_per_A": 0.034}, "notes_on_the_results": {"warnings": ["The joined cell has rearranged, moving an atom of O in KO by 1.3 Å, and another search could end elsewhere.", "The comparison with measurements had no search of the whole zone, and took every spin–orbit shift from r²SCAN, so it doesn't test how the edges of BiInO₃ are found here."]}, "run_times": ["structure search with the learned potential PET-MAD and D3 (236 atoms): 981 s on 16 vCPUs (AMD EPYC).", "r²SCAN+rVV10 potentials and edges of a bulk crystal in our DFT code, 2 runs (8 to 20 atoms): 4 to 10 s each on 16 vCPUs (AMD EPYC).", "HSE06 band edges of a bulk crystal in our DFT code (8 atoms): 7 s on 16 vCPUs (AMD EPYC).", "HSE06 band edges of a bulk crystal in our DFT code (20 atoms): 13 s on 60 vCPUs (AMD EPYC).", "r²SCAN+rVV10 relaxation of a slab in our DFT code, 3 runs (96 to 236 atoms): 62 to 982 s each on 16 vCPUs (AMD EPYC).", "r²SCAN+rVV10 single point of a slab in our DFT code, 3 runs (96 to 236 atoms): 43 to 350 s each on 16 vCPUs (AMD EPYC).", "HSE06 band edges of KO, at listed points and over the zone, in our DFT code (8 atoms): 11 s on 16 vCPUs (AMD EPYC).", "HSE06 band edges of BiInO₃, at listed points and over the zone, in our DFT code (20 atoms): 39 s on 16 vCPUs (Intel Xeon).", "HSE06 band edges of BiInO₃ over the zone, without and with spin–orbit coupling, each started from r²SCAN, in our DFT code (20 atoms): 426 s on 16 vCPUs (Intel Xeon)."]}